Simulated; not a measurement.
{"series": "Reactions of Al(CH3CH(CH3)O)(CH3)2, by its Al–OCH(CH3)2, at models of a dielectric's sites", "what_changes": "the site", "about": "These values are gathered from the members' own records, and the series may have further members that aren't given here. A pair of members is compared in the methods that have both. The methods disagree on it if two put it in opposite orders, each by more than any stated margin, and it's otherwise too close to tell if one is within that margin. Signs are counted likewise. A percentage is null where the mean size is within the margin. Agreement between methods doesn't show that they're right.", "quantities": [{"quantity": "the reaction's enthalpy at 298 K, in kJ/mol", "methods_and_checks": ["Single points in def2-TZVPD in PySCF, on ωB97X-D3(BJ) structures (or in a few cases ωB97X-V's) that the learned potential OrbMol-v2 proposed, with harmonic thermal terms. Each is one reaction of free molecules in the gas, which was listed by rule, and the pair may react faster in another way. Against measurements on small molecules, ωB97M-V missed three of our five marks. Its reaction enthalpies are off by 7 kJ/mol on average (8%) in 27 cases with no transition metal, which passed, and by 20 (24%) in 14 with one, which missed. Its 16 rates of abstraction are off threefold on average, which passed. Its 12 other rates are off twentyfold, and their changes between like cases by 106%, which missed. The worst are its only two of transition metals: Ti(NMe2)4 with NH3 is ten million times too slow, for no known reason, and Fe(CO)4 with H2, which changes spin, 20,000 times too fast. Its 20 activation energies are off by 7 kJ/mol (42%), which missed. In that order CCSD(T), which lacks that Ti case, is off by 6%, 16%, elevenfold, eightfold and 21%. Four more cases have no calculated rate. Nearly all the rates are of silanes and germanes, and none is of Mo, W, Ru, Rh or Ir, nor of an exchange between centres, a silylation, an addition to an oxo or a transfer of O. The second reactant is a small molecule that stands for one site of a surface, and its other groups only cap the bonds that would go on into the solid. It's free in the gas, so it lacks the solid's stiffness, crowding and neighbouring sites, and a cap that bends round and binds can set a value or a trend. Each molecule is taken as a monomer, though some dimerise, as many of Al's do. No site's model was checked against a measurement on a surface. So a small difference between two sites may be chance."], "members": [{"member": "a carbosilane ring of two Si (a low-k SiOCH, as cyclo[CH2SiH2CH2SiH2]), at its Si–C: Al(CH3CH(CH3)O)(CH3)2 + cyclo[CH2SiH2CH2SiH2] → Al(CH2SiH2CH2SiH2OCH(CH3)2)(CH3)2", "note": "In the product the new group has bent back and binds the metal again (Al–O 1.98 Å, order 0.40), which lowers its enthalpy and entropy. A surface may not allow that, unless it's by a neighbouring group of the site itself. Its own record has other doubts.", "ωB97M-V": -129.3, "PW6B95-D3(BJ)": -124.6, "PBE0-D3(BJ)": -125.7, "r²SCAN-D4": -124.2}, {"member": "a chloride (silica, as SiCl(OSiH3)3), at its Si–Cl: Al(CH3CH(CH3)O)(CH3)2 + SiCl(OSiH3)3 → Al(CH3)2Cl + Si(OSiH3)3(OCH(CH3)2)", "note": "Its own record has doubts.", "ωB97M-V": -50.4, "PW6B95-D3(BJ)": -50.6, "PBE0-D3(BJ)": -49.6, "r²SCAN-D4": -49.3}, {"member": "a fluoride (silica, as SiF(OSiH3)3), at its Si–F: Al(CH3CH(CH3)O)(CH3)2 + SiF(OSiH3)3 → Al(CH3)2F + Si(OSiH3)3(OCH(CH3)2)", "note": "The pair has a bound form at -134 kJ/mol in ωB97M-V, far under both the free reactants and the products. Unless only a cap holds that, the molecule may stay on the site instead, or react in another way. Its own record has other doubts.", "ωB97M-V": -22.4, "PW6B95-D3(BJ)": -21.2, "PBE0-D3(BJ)": -21.6, "r²SCAN-D4": -20.3}, {"member": "a geminal silanol (silica, as Si(OH)2(OSiH3)2), at its H–OSi(OH)(OSiH3)2: Al(CH3CH(CH3)O)(CH3)2 + Si(OH)2(OSiH3)2 → Al(OSi(OH)(OSiH3)2)(CH3)2 + CH3CH(CH3)OH", "note": "The pair has a bound form at -154 kJ/mol in ωB97M-V, far under both the free reactants and the products. Unless only a cap holds that, the molecule may stay on the site instead, or react in another way. In the product the new group has bent back and binds the metal again (Al–O 2.05 Å, order 0.41), which lowers its enthalpy and entropy. A surface may not allow that, unless it's by a neighbouring group of the site itself.", "ωB97M-V": -39.2, "PW6B95-D3(BJ)": -44.5, "PBE0-D3(BJ)": -41.5, "r²SCAN-D4": -39.7}, {"member": "a hydride (silica, as SiH(OSiH3)3), at its H–Si(OSiH3)3: Al(CH3CH(CH3)O)(CH3)2 + SiH(OSiH3)3 → Al(Si(OSiH3)3)(CH3)2 + CH3CH(CH3)OH", "note": "In the product the new group has bent back and binds the metal again (Al–H 2.11 Å, order 0.16), which lowers its enthalpy and entropy. A surface may not allow that, unless it's by a neighbouring group of the site itself.", "ωB97M-V": 160.4, "PW6B95-D3(BJ)": 149.7, "PBE0-D3(BJ)": 137.0, "r²SCAN-D4": 154.8}, {"member": "a hydride (silica, as SiH(OSiH3)3), at its Si–H: Al(CH3CH(CH3)O)(CH3)2 + SiH(OSiH3)3 → AlH(CH3)2 + Si(OSiH3)3(OCH(CH3)2)", "ωB97M-V": 16.7, "PW6B95-D3(BJ)": 20.3, "PBE0-D3(BJ)": 18.1, "r²SCAN-D4": 18.6}, {"member": "a hydride on nitride (silicon nitride, as SiH(NH2)3), at its Si–H: Al(CH3CH(CH3)O)(CH3)2 + SiH(NH2)3 → AlH(CH3)2 + Si(NH2)3(OCH(CH3)2)", "note": "Its own record has doubts.", "ωB97M-V": 20.2, "PW6B95-D3(BJ)": 23.1, "PBE0-D3(BJ)": 21.9, "r²SCAN-D4": 23.4}, {"member": "a hydroperoxide (silica, as Si(OOH)(OSiH3)3), at its H–OOSi(OSiH3)3: Al(CH3CH(CH3)O)(CH3)2 + Si(OOH)(OSiH3)3 → Al(OOSi(OSiH3)3)(CH3)2 + CH3CH(CH3)OH", "note": "In the product the new group has bent back and binds the metal again (Al–O 1.97 Å, order 0.46), which lowers its enthalpy and entropy. A surface may not allow that, unless it's by a neighbouring group of the site itself.", "ωB97M-V": -47.0, "PW6B95-D3(BJ)": -52.7, "PBE0-D3(BJ)": -46.8, "r²SCAN-D4": -47.3}, {"member": "a lone silanol (silica, as Si(OH)(OSiH3)3), at its H–OSi(OSiH3)3: Al(CH3CH(CH3)O)(CH3)2 + Si(OH)(OSiH3)3 → Al(OSi(OSiH3)3)(CH3)2 + CH3CH(CH3)OH", "note": "The pair has a bound form at -151 kJ/mol in ωB97M-V, far under both the free reactants and the products. Unless only a cap holds that, the molecule may stay on the site instead, or react in another way. In the product the new group has bent back and binds the metal again (Al–H 2.10 Å, order 0.17), which lowers its enthalpy and entropy. A surface may not allow that, unless it's by a neighbouring group of the site itself.", "ωB97M-V": -33.2, "PW6B95-D3(BJ)": -40.7, "PBE0-D3(BJ)": -36.7, "r²SCAN-D4": -35.5}, {"member": "a lone silanol (silica, as Si(OH)(OSiH3)3), at its Si–OH: Al(CH3CH(CH3)O)(CH3)2 + Si(OH)(OSiH3)3 → Al(CH3)2(OH) + Si(OSiH3)3(OCH(CH3)2)", "ωB97M-V": -9.0, "PW6B95-D3(BJ)": -8.9, "PBE0-D3(BJ)": -8.0, "r²SCAN-D4": -7.3}, {"member": "a lone silanol, in its smallest model (silica, as SiH3OH), at its H–OSiH3: Al(CH3CH(CH3)O)(CH3)2 + SiH3OH → Al(OSiH3)(CH3)2 + CH3CH(CH3)OH", "ωB97M-V": -23.9, "PW6B95-D3(BJ)": -25.4, "PBE0-D3(BJ)": -24.5, "r²SCAN-D4": -24.3}, {"member": "a methoxy group (silica, as Si(OCH3)(OSiH3)3), at its C–OSi(OSiH3)3: Al(CH3CH(CH3)O)(CH3)2 + Si(OCH3)(OSiH3)3 → Al(OSi(OSiH3)3)(CH3)2 + CH3CH(CH3)OCH3", "note": "In the product the new group has bent back and binds the metal again (Al–H 2.10 Å, order 0.17), which lowers its enthalpy and entropy. A surface may not allow that, unless it's by a neighbouring group of the site itself.", "ωB97M-V": -44.5, "PW6B95-D3(BJ)": -51.4, "PBE0-D3(BJ)": -47.6, "r²SCAN-D4": -47.8}, {"member": "a methoxy group (silica, as Si(OCH3)(OSiH3)3), at its Si–OCH3: Al(CH3CH(CH3)O)(CH3)2 + Si(OCH3)(OSiH3)3 → Al(CH3O)(CH3)2 + Si(OSiH3)3(OCH(CH3)2)", "note": "The pair has a bound form at -118 kJ/mol in ωB97M-V, far under both the free reactants and the products. Unless only a cap holds that, the molecule may stay on the site instead, or react in another way.", "ωB97M-V": -2.9, "PW6B95-D3(BJ)": -3.9, "PBE0-D3(BJ)": -2.9, "r²SCAN-D4": -2.2}, {"member": "a methyl (a low-k SiOCH, as Si(CH3)(OSiH3)3), at its Si–CH3: Al(CH3CH(CH3)O)(CH3)2 + Si(CH3)(OSiH3)3 → Al(CH3)3 + Si(OSiH3)3(OCH(CH3)2)", "ωB97M-V": 32.3, "PW6B95-D3(BJ)": 34.4, "PBE0-D3(BJ)": 33.4, "r²SCAN-D4": 33.3}, {"member": "a pair of neighbouring silanols (silica, as HOSiH2OSiH2OH), at its H–OSiH2OSiH2OH: Al(CH3CH(CH3)O)(CH3)2 + HOSiH2OSiH2OH → Al(OSiH2OSiH2OH)(CH3)2 + CH3CH(CH3)OH", "note": "In the product the new group has bent back and binds the metal again (Al–O 2.02 Å, order 0.45), which lowers its enthalpy and entropy. A surface may not allow that, unless it's by a neighbouring group of the site itself.", "ωB97M-V": -81.8, "PW6B95-D3(BJ)": -83.5, "PBE0-D3(BJ)": -81.3, "r²SCAN-D4": -82.8}, {"member": "a silanol beside a fluoride (silica, as SiF(OH)(OSiH3)2), at its H–OSiF(OSiH3)2: Al(CH3CH(CH3)O)(CH3)2 + SiF(OH)(OSiH3)2 → Al(OSiF(OSiH3)2)(CH3)2 + CH3CH(CH3)OH", "note": "The pair has a bound form at -148 kJ/mol in ωB97M-V, far under both the free reactants and the products. Unless only a cap holds that, the molecule may stay on the site instead, or react in another way. In the product the new group has bent back and binds the metal again (Al–H 2.13 Å, order 0.16), which lowers its enthalpy and entropy. A surface may not allow that, unless it's by a neighbouring group of the site itself. Its own record has other doubts.", "ωB97M-V": -32.6, "PW6B95-D3(BJ)": -37.5, "PBE0-D3(BJ)": -36.0, "r²SCAN-D4": -35.1}, {"member": "a silanol beside a methyl (a low-k SiOCH, as Si(OH)(CH3)(OSiH3)2), at its H–OSi(CH3)(OSiH3)2: Al(CH3CH(CH3)O)(CH3)2 + Si(OH)(CH3)(OSiH3)2 → Al(OSi(CH3)(OSiH3)2)(CH3)2 + CH3CH(CH3)OH", "note": "The pair has a bound form at -149 kJ/mol in ωB97M-V, far under both the free reactants and the products. Unless only a cap holds that, the molecule may stay on the site instead, or react in another way. In the product the new group has bent back and binds the metal again (Al–H 2.09 Å, order 0.17), which lowers its enthalpy and entropy. A surface may not allow that, unless it's by a neighbouring group of the site itself.", "ωB97M-V": -33.4, "PW6B95-D3(BJ)": -39.2, "PBE0-D3(BJ)": -36.9, "r²SCAN-D4": -35.7}, {"member": "a silanol on nitride (silicon nitride, as Si(OH)(NH2)3), at its H–OSi(NH2)3: Al(CH3CH(CH3)O)(CH3)2 + Si(OH)(NH2)3 → Al(OSi(NH2)3)(CH3)2 + CH3CH(CH3)OH", "note": "In the product the new group has bent back and binds the metal again (Al–N 2.06 Å, order 0.53), which lowers its enthalpy and entropy. A surface may not allow that, unless it's by a neighbouring group of the site itself.", "ωB97M-V": -60.9, "PW6B95-D3(BJ)": -65.5, "PBE0-D3(BJ)": -65.8, "r²SCAN-D4": -63.9}, {"member": "a silanone, which is an Si=O (silica, as Si(O)(OSiH3)2), at its Si–O: Al(CH3CH(CH3)O)(CH3)2 + Si(O)(OSiH3)2 → Al(OSi(OSiH3)2(OCH(CH3)2))(CH3)2", "note": "In the product the new group has bent back and binds the metal again (Al–O 1.99 Å, order 0.40), which lowers its enthalpy and entropy. A surface may not allow that, unless it's by a neighbouring group of the site itself. Its own record has other doubts.", "ωB97M-V": -361.4, "PW6B95-D3(BJ)": -363.3, "PBE0-D3(BJ)": -363.5, "r²SCAN-D4": -358.7}, {"member": "a silazane ring of two Si (silicon nitride, as cyclo[NHSiH2NHSiH2]), at its H–cyclo[NSiH2NHSiH2]: Al(CH3CH(CH3)O)(CH3)2 + cyclo[NHSiH2NHSiH2] → Al(cyclo[NSiH2NHSiH2])(CH3)2 + CH3CH(CH3)OH", "note": "Its own record has doubts.", "ωB97M-V": 24.3, "PW6B95-D3(BJ)": 23.3, "PBE0-D3(BJ)": 19.7, "r²SCAN-D4": 24.0}, {"member": "a silazane ring of two Si (silicon nitride, as cyclo[NHSiH2NHSiH2]), at its Si–N: Al(CH3CH(CH3)O)(CH3)2 + cyclo[NHSiH2NHSiH2] → Al(NHSiH2NHSiH2OCH(CH3)2)(CH3)2", "note": "In the product the new group has bent back and binds the metal again (Al–O 1.95 Å, order 0.44), which lowers its enthalpy and entropy. A surface may not allow that, unless it's by a neighbouring group of the site itself. Its own record has other doubts.", "ωB97M-V": -172.7, "PW6B95-D3(BJ)": -167.4, "PBE0-D3(BJ)": -170.5, "r²SCAN-D4": -173.2}, {"member": "a siloxane ring of four Si (silica, as cyclo[OSiH2OSiH2OSiH2OSiH2]), at its Si–O: Al(CH3CH(CH3)O)(CH3)2 + cyclo[OSiH2OSiH2OSiH2OSiH2] → Al(OSiH2OSiH2OSiH2OSiH2OCH(CH3)2)(CH3)2", "note": "In the product the new group has bent back and binds the metal again (Al–O 1.95 Å, order 0.45), which lowers its enthalpy and entropy. A surface may not allow that, unless it's by a neighbouring group of the site itself. Its own record has other doubts.", "ωB97M-V": -110.8, "PW6B95-D3(BJ)": -113.0, "PBE0-D3(BJ)": -107.1, "r²SCAN-D4": -107.5}, {"member": "a siloxane ring of three Si (silica, as cyclo[OSiH2OSiH2OSiH2]), at its Si–O: Al(CH3CH(CH3)O)(CH3)2 + cyclo[OSiH2OSiH2OSiH2] → Al(OSiH2OSiH2OSiH2OCH(CH3)2)(CH3)2", "note": "In the product the new group has bent back and binds the metal again (Al–O 1.96 Å, order 0.43), which lowers its enthalpy and entropy. A surface may not allow that, unless it's by a neighbouring group of the site itself. Its own record has other doubts.", "ωB97M-V": -125.2, "PW6B95-D3(BJ)": -126.4, "PBE0-D3(BJ)": -123.0, "r²SCAN-D4": -124.8}, {"member": "a siloxane ring of two Si (silica, as cyclo[OSiH2OSiH2]), at its Si–O: Al(CH3CH(CH3)O)(CH3)2 + cyclo[OSiH2OSiH2] → Al(OSiH2OSiH2OCH(CH3)2)(CH3)2", "note": "In the product the new group has bent back and binds the metal again (Al–O 1.98 Å, order 0.42), which lowers its enthalpy and entropy. A surface may not allow that, unless it's by a neighbouring group of the site itself. Its own record has other doubts.", "ωB97M-V": -221.0, "PW6B95-D3(BJ)": -217.1, "PBE0-D3(BJ)": -217.7, "r²SCAN-D4": -222.5}, {"member": "an amino group (silicon nitride, as Si(NH2)4), at its H–NHSi(NH2)3: Al(CH3CH(CH3)O)(CH3)2 + Si(NH2)4 → Al(NHSi(NH2)3)(CH3)2 + CH3CH(CH3)OH", "note": "In the product the new group has bent back and binds the metal again (Al–N 2.04 Å, order 0.54), which lowers its enthalpy and entropy. A surface may not allow that, unless it's by a neighbouring group of the site itself. Its own record has other doubts.", "ωB97M-V": -11.1, "PW6B95-D3(BJ)": -16.3, "PBE0-D3(BJ)": -18.5, "r²SCAN-D4": -12.5}, {"member": "an amino group (silicon nitride, as Si(NH2)4), at its Si–NH2: Al(CH3CH(CH3)O)(CH3)2 + Si(NH2)4 → Al(CH3)2(NH2) + Si(NH2)3(OCH(CH3)2)", "note": "The pair has a bound form at -117 kJ/mol in ωB97M-V, far under both the free reactants and the products. Unless only a cap holds that, the molecule may stay on the site instead, or react in another way. Its own record has other doubts.", "ωB97M-V": -4.4, "PW6B95-D3(BJ)": -3.8, "PBE0-D3(BJ)": -3.2, "r²SCAN-D4": -3.9}, {"member": "an amino group on oxide (silicon oxynitride, as Si(NH2)(OSiH3)3), at its H–NHSi(OSiH3)3: Al(CH3CH(CH3)O)(CH3)2 + Si(NH2)(OSiH3)3 → Al(NHSi(OSiH3)3)(CH3)2 + CH3CH(CH3)OH", "note": "The pair has a bound form at -113 kJ/mol in ωB97M-V, far under both the free reactants and the products. Unless only a cap holds that, the molecule may stay on the site instead, or react in another way. In the product the new group has bent back and binds the metal again (Al–O 2.01 Å, order 0.41), which lowers its enthalpy and entropy. A surface may not allow that, unless it's by a neighbouring group of the site itself. Its own record has other doubts.", "ωB97M-V": 14.9, "PW6B95-D3(BJ)": 8.9, "PBE0-D3(BJ)": 10.0, "r²SCAN-D4": 16.1}, {"member": "an amino group on oxide (silicon oxynitride, as Si(NH2)(OSiH3)3), at its Si–NH2: Al(CH3CH(CH3)O)(CH3)2 + Si(NH2)(OSiH3)3 → Al(CH3)2(NH2) + Si(OSiH3)3(OCH(CH3)2)", "note": "Its own record has doubts.", "ωB97M-V": -8.0, "PW6B95-D3(BJ)": -7.9, "PBE0-D3(BJ)": -6.3, "r²SCAN-D4": -7.7}, {"member": "an imide bridge (silicon nitride, as SiH3NHSiH3), at its H–N(SiH3)2: Al(CH3CH(CH3)O)(CH3)2 + SiH3NHSiH3 → Al(N(SiH3)2)(CH3)2 + CH3CH(CH3)OH", "note": "Its own record has doubts.", "ωB97M-V": 31.0, "PW6B95-D3(BJ)": 29.6, "PBE0-D3(BJ)": 27.2, "r²SCAN-D4": 31.3}, {"member": "an oxygen vacancy, which is an Si–Si bond (silica, as Si(OH)3(Si(OH)3)), at its Si–Si(OH)3: Al(CH3CH(CH3)O)(CH3)2 + Si(OH)3(Si(OH)3) → Al(Si(OH)3)(CH3)2 + Si(OH)3(OCH(CH3)2)", "note": "The pair has a bound form at -119 kJ/mol in ωB97M-V, far under both the free reactants and the products. Unless only a cap holds that, the molecule may stay on the site instead, or react in another way. Its own record has other doubts.", "ωB97M-V": 22.6, "PW6B95-D3(BJ)": 22.0, "PBE0-D3(BJ)": 21.6, "r²SCAN-D4": 26.1}, {"member": "boron's hydroxyl (silica, as B(OH)(OSiH3)2), at its H–OB(OSiH3)2: Al(CH3CH(CH3)O)(CH3)2 + B(OH)(OSiH3)2 → Al(OB(OSiH3)2)(CH3)2 + CH3CH(CH3)OH", "note": "In the product the new group has bent back and binds the metal again (Al–O 2.02 Å, order 0.40), which lowers its enthalpy and entropy. A surface may not allow that, unless it's by a neighbouring group of the site itself.", "ωB97M-V": -28.3, "PW6B95-D3(BJ)": -31.7, "PBE0-D3(BJ)": -29.0, "r²SCAN-D4": -28.8}], "agreement": {"margin": 4.0, "all methods": {"on_each_member's_sign": {"agree": 29, "disagree": 0, "too_close_to_tell": 2}, "on_each_pair's_order": {"agree": 439, "disagree": 0, "too_close_to_tell": 26}}, "PW6B95-D3(BJ) against ωB97M-V": {"on_each_member's_sign": {"agree": 29, "disagree": 0, "too_close_to_tell": 2}, "on_each_pair's_order": {"agree": 442, "disagree": 0, "too_close_to_tell": 23}, "mean_difference": -1.75, "mean_absolute_difference_as_percent_of_the_mean_size": 5.2, "mean_absolute_difference_in_changes_between_members_as_percent_of_their_mean_size": 4.9}, "PBE0-D3(BJ) against ωB97M-V": {"on_each_member's_sign": {"agree": 29, "disagree": 0, "too_close_to_tell": 2}, "on_each_pair's_order": {"agree": 442, "disagree": 0, "too_close_to_tell": 23}, "mean_difference": -1.41, "mean_absolute_difference_as_percent_of_the_mean_size": 4.8, "mean_absolute_difference_in_changes_between_members_as_percent_of_their_mean_size": 5.0}, "r²SCAN-D4 against ωB97M-V": {"on_each_member's_sign": {"agree": 29, "disagree": 0, "too_close_to_tell": 2}, "on_each_pair's_order": {"agree": 444, "disagree": 0, "too_close_to_tell": 21}, "mean_difference": 0.116, "mean_absolute_difference_as_percent_of_the_mean_size": 2.8, "mean_absolute_difference_in_changes_between_members_as_percent_of_their_mean_size": 2.8}}}, {"quantity": "the enthalpy of the fastest path's highest saddle over the free reactants at 298 K, in kJ/mol", "methods_and_checks": ["Single points in def2-TZVPD in PySCF, on ωB97X-D3(BJ) structures (or in a few cases ωB97X-V's) that the learned potential OrbMol-v2 proposed, with harmonic thermal terms. Each is one reaction of free molecules in the gas, which was listed by rule, and the pair may react faster in another way. Against measurements on small molecules, ωB97M-V missed three of our five marks. Its reaction enthalpies are off by 7 kJ/mol on average (8%) in 27 cases with no transition metal, which passed, and by 20 (24%) in 14 with one, which missed. Its 16 rates of abstraction are off threefold on average, which passed. Its 12 other rates are off twentyfold, and their changes between like cases by 106%, which missed. The worst are its only two of transition metals: Ti(NMe2)4 with NH3 is ten million times too slow, for no known reason, and Fe(CO)4 with H2, which changes spin, 20,000 times too fast. Its 20 activation energies are off by 7 kJ/mol (42%), which missed. In that order CCSD(T), which lacks that Ti case, is off by 6%, 16%, elevenfold, eightfold and 21%. Four more cases have no calculated rate. Nearly all the rates are of silanes and germanes, and none is of Mo, W, Ru, Rh or Ir, nor of an exchange between centres, a silylation, an addition to an oxo or a transfer of O. The second reactant is a small molecule that stands for one site of a surface, and its other groups only cap the bonds that would go on into the solid. It's free in the gas, so it lacks the solid's stiffness, crowding and neighbouring sites, and a cap that bends round and binds can set a value or a trend. Each molecule is taken as a monomer, though some dimerise, as many of Al's do. No site's model was checked against a measurement on a surface. So a small difference between two sites may be chance."]}]}